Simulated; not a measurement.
{"series": "Adsorption of AlMe2(OiPr) on bixbyite In₂O₃(111)", "what_changes": "how the surface is ended", "about": "These values are gathered from the members' own records, and the series may have further members that aren't given here. A pair of members is compared in the methods that have both. The methods disagree on it if two put it in opposite orders, each by more than any stated margin, and it's otherwise too close to tell if one is within that margin. Signs are counted likewise. A percentage is null where the mean size is within the margin. Agreement between methods doesn't show that they're right.", "quantities": [{"quantity": "adsorption energy, in eV", "methods_and_checks": ["Plane-wave PAW DFT, with one adsorbate in a periodic slab's cell. A learned potential proposed the poses, r²SCAN+rVV10 relaxed the best, and the other functionals took its lowest structure, which they relaxed again on metals and left as it was elsewhere, so another form may be lower in them. Each value is for the lowest structure found in which the adsorbate stays whole, counted from the clean slab and the free adsorbate, and is negative for binding. A member that reacted in every start, or in effect in its lowest structure, is missing. Reactions weren't searched for and no barrier was calculated, so a member with no remark on a lower product may be only metastable too. Members can also differ in their cell, as each one's coverage shows, and unlike surfaces in their slab's thickness and in how fully they're ended."], "members": [{"member": "bare bixbyite In₂O₃(111)", "note": "0.6 per nm²; Al bonded to the surface's O at 1.81 Å; counted from the monomer, though its vapour can be largely dimers; the search also met a lower product of a reaction, at -3.37 eV in r²SCAN+rVV10; that product may have a partly filled band, so its energy may depend more than usual on the coverage; its class is unchecked against measurements; its own record has a doubt", "r²SCAN+rVV10": -3.27, "rev-vdW-DF2": -2.77, "RPBE-D3": -2.59, "HSE06-D3": -3.34, "ωB97M-V": -3.3}, {"member": "fluorinated bixbyite In₂O₃(111), with 3.4 bridging F per nm²", "note": "0.6 per nm²; Al bonded to the surface's O at 1.86 Å; counted from the monomer, though its vapour can be largely dimers; the search also met a lower product of a reaction, at -3.33 eV in r²SCAN+rVV10; that product may have a partly filled band, so its energy may depend more than usual on the coverage; its class is unchecked against measurements; its own record has a doubt", "r²SCAN+rVV10": -2.95, "rev-vdW-DF2": -2.41, "RPBE-D3": -2.19, "HSE06-D3": -2.97, "ωB97M-V": -2.97}, {"member": "hydroxylated bixbyite In₂O₃(111), with 3.4 bridging OH per nm²", "note": "0.6 per nm²; Al bonded to the surface's O at 1.82 Å, hydrogen-bonded; counted from the monomer, though its vapour can be largely dimers; its class is unchecked against measurements", "r²SCAN+rVV10": -3.08, "rev-vdW-DF2": -2.52, "RPBE-D3": -2.38, "HSE06-D3": -3.12, "ωB97M-V": -3.11}], "agreement": {"margin": 0.05, "all methods": {"on_each_member's_sign": {"agree": 3, "disagree": 0}, "on_each_pair's_order": {"agree": 3, "disagree": 0}}, "rev-vdW-DF2 against r²SCAN+rVV10": {"on_each_member's_sign": {"agree": 3, "disagree": 0}, "on_each_pair's_order": {"agree": 3, "disagree": 0}, "mean_difference": 0.533, "mean_absolute_difference_as_percent_of_the_mean_size": 17.2, "mean_absolute_difference_in_changes_between_members_as_percent_of_their_mean_size": 18.8}, "RPBE-D3 against r²SCAN+rVV10": {"on_each_member's_sign": {"agree": 3, "disagree": 0}, "on_each_pair's_order": {"agree": 3, "disagree": 0}, "mean_difference": 0.713, "mean_absolute_difference_as_percent_of_the_mean_size": 23.0, "mean_absolute_difference_in_changes_between_members_as_percent_of_their_mean_size": 25.0}, "HSE06-D3 against r²SCAN+rVV10": {"on_each_member's_sign": {"agree": 3, "disagree": 0}, "on_each_pair's_order": {"agree": 3, "disagree": 0}, "mean_difference": -0.0433, "mean_absolute_difference_as_percent_of_the_mean_size": 1.4, "mean_absolute_difference_in_changes_between_members_as_percent_of_their_mean_size": 15.6}, "ωB97M-V against r²SCAN+rVV10": {"on_each_member's_sign": {"agree": 3, "disagree": 0}, "on_each_pair's_order": {"agree": 3, "disagree": 0}, "mean_difference": -0.0267, "mean_absolute_difference_as_percent_of_the_mean_size": 0.9, "mean_absolute_difference_in_changes_between_members_as_percent_of_their_mean_size": 3.1}}}]}